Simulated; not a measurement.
{"film": "amorphous InGaZnO₄", "defect": "an oxygen vacancy", "series": "Oxygen vacancies in amorphous InGaZnO₄, from site to site", "method": "Plane-wave PAW DFT in our DFT code, at the one k-point (¼, ¼, ¼) and at the film's own fixed lattice. r²SCAN found the structures, with the middle of a smooth cutoff at 330 eV in the searches and then at 540 eV. HSE06, DD-PBE0 and HISS are single points at those structures, at 510 eV. DD-PBE0 has 1/ε∞ = 0.276 of exact exchange, by the film's calculated ε∞, and HISS is a double range-separated hybrid. An even number of electrons was relaxed without spin, and then tested for a lower magnetic state in r²SCAN, but in the hybrids only at saddles with a narrow gap. \"HSE06, relaxed\" is no single point, but has each structure converged again in HSE06. At each charge DFT relaxed starting structures about the site, and for a full shell that stayed there a learned potential proposed more. The lowest form at the site was taken, which needn't be the lowest in the cell. Where hops were searched, it then settled, step by step, into any lower minimum that it reaches with its electrons kept, either over less than 0.2 eV or, if that minimum is no hop away, by a way no higher than its lowest hop. Values are for the settled form unless they say otherwise. A vacancy lies at that O site of the perfect film which is left over when all O are matched to those by the least movement, so it can move while trapped electrons stay on some of the same metals. An ionised one often settles at another site, and its main level then includes that move. Annealing, which wasn't done, would let an ionised one find lower sites and the glass close up further about it, and so raise its levels. A hop moves an O or H by over 1.5 Å to another site, or changes what an H is bonded to. It keeps any trapped electrons at every minimum and saddle on its way, and in r²SCAN has a barrier back of at least 0.15 eV. Its barrier is r²SCAN's highest saddle over the start, with no zero-point energy or correction for images. Where it has several, those within 0.1 eV of that one were tested too, and some lower ones, as where its prefactor is large. Its rate adds the waiting time over any of them that lengthens the wait by a quarter or more in some method. An untested one may still be the slowest. A rate is along that one way, and counts no time in any minimum but the start. A hop's end may fall further. A single hop may be undone, so these aren't the activation energies of diffusion. Climbing-image nudged elastic bands (NEBs) ran towards the likeliest neighbouring minima. A saddle was sought at each hump, and any that converged was relaxed down both sides, until saddles, or NEBs with no hump, joined the two ends, or a few rounds had run. The lowest hops found are given, with each sort of end in turn. Rates are from harmonic transition-state theory with quantum modes and no thermal expansion, times Skodje and Truhlar's tunnelling factor for a parabolic barrier. A prefactor is one saddle's rate divided by exp(−barrier/kT), so it includes the zero-point energy, which the barrier leaves out. Every method's rate has r²SCAN's prefactor, in which any other mode within 15 cm⁻¹ of zero counts as 15. The modes are the whole cell's, at the lower cutoff. Structures and charges are r²SCAN's. In, Ga and Zn count as bonded to O within 2.65, 2.35 and 2.5 Å, and to H within 2.45, 2.2 and 2.25. A bond to O is broken or made if it passes that by 0.15 Å on both sides. Coordinates are in Å from the O, the vacant site, the H or the middle of two H.", "film's_making": "The film is modelled by 8 cubic, periodic and stoichiometric cells of 168 atoms, with no surface and no hydrogen of their own. A learned potential cooled each from a melt, at 10 K/ps from 1,900 to 700 K, at no pressure. r²SCAN relaxed the cells to zero pressure, though a cube keeps a shear stress of about 1 GPa, and aged them: it put a vacancy (neutral, and +2) or a proton at each O, or a hydride beside each metal atom, relaxed, undid that and relaxed again, and kept any form that was over 0.04 eV lower with no O–O or metal–metal bond. A wider search can still find lower ones. A sputtered or ALD film isn't made so, and its structure may differ.", "known_errors": "At 34 sites r²SCAN's search was repeated with twice the effort and another seed. Of their 50 lowest barriers, 37 stayed within 0.05 eV. The rest moved by a median of 24%, and three several-fold, mostly as the defect began in another form. At the full cutoff and with opposite finite differences, 12 hops' r²SCAN prefactors moved by 0.08 of a decade (root mean square; 20%), but the harmonic approximation itself wasn't tested. Converged again in cells eight times as large, in r²SCAN at the lower cutoff, 61 barriers moved by 0.10 eV (root mean square; 12% of their mean), and most where the defect rearranges the film widely. Nine more had saddles whose filled level lay over r²SCAN's conduction edge or within 0.3 eV of it, and at least four of those ionised. Even with their electrons kept at the defect, the nine fell by 25% on average (17% in HSE06 at those structures), and two by over 75%. At the same structures, 31 r²SCAN barriers differed in VASP by 0.05 eV (root mean square; 6%). Against the RPA at the same structures, 36 barriers of defects with H were on average 12% lower in r²SCAN, and 7 to 8% in HSE06 and DD-PBE0, while HISS's scattered by 12%. For 24 of bare vacancies, the root mean square difference was 5% in HSE06 and DD-PBE0, 10% in r²SCAN and 14% in HISS. ", "lab_check": "We found no measured barrier or rate that is known to be this defect's, so these values are unchecked. Models of films' anneals and transistors' drift that were built on like calculations have missed their tests against measurements.", "cell": {"atoms": "In24 Ga24 Zn24 O96", "side_Å": 12.85, "film's_density_g/cm³": 5.84}, "site": "cell 7, site 105 (In2GaZn), an O that was chosen at random, apart from its cell's others, but its defect then led to a lower form of the cell, in which it needn't be a typical one", "charges": [{"charge": "+2", "start": {"vacant_O_site_in_the_perfect_film,_which_isn't_the_chosen_one": {"its_metals_(and_how_many_O_each_has)": "Ga at 1.92 Å (5 O), Zn at 1.98 Å (5 O), Zn at 2.02 Å (4 O), In at 2.24 Å (6 O)", "Bader_charge_e": -1.29, "electron's_potential_energy_over_the_mean_at_O_eV": 0.17}}, "search": "14 relaxations at neighbouring places, 25 NEBs and 33 saddles", "hops": [{"hop": "the vacancy moves", "saddles_on_the_way": 2, "film's_change": {"furthest_move": "O by 1.86 Å", "move_over_0.5_Å": "7 O", "bonds_broken": "2 In–O, 1 Ga–O and 1 Zn–O", "bonds_made": "1 In–O, 1 Ga–O and 1 Zn–O"}, "saddle": {"its_unstable_mode_moves_most": "O", "moving_O's_metals": "Ga at 1.77 Å (4 O), Zn at 1.86 Å (4 O)", "atoms_within_3.5_Å_of_the_moving_O_xyz": "O 0.00 0.00 0.00; Ga -0.63 -0.11 -1.65; Zn -0.24 -0.28 1.82; O 2.41 -1.17 -0.63; O -0.87 1.64 -2.12; Ga 1.39 -2.46 0.16; In -0.07 2.85 -0.67; O 1.92 2.10 -0.73; O 1.14 -1.89 1.96; Ga 2.89 0.61 -0.51; O -2.11 -1.20 -1.92; O -2.06 -0.85 2.16; O 0.26 -0.85 -3.13; O 0.06 2.95 1.38; O 0.77 0.68 3.21; Zn 1.67 2.13 2.06; O 3.06 0.72 1.47", "imaginary_wavenumber_cm⁻¹": 140}, "end": {"metals_about_the_emptied_site": "InGaZn"}, "end_over_the_start_eV": {"r²SCAN": 0.06, "HSE06": 0.0, "DD-PBE0": -0.02, "HISS": -0.13, "HSE06, relaxed": 0.0}, "barrier_eV": {"r²SCAN": 0.62, "HSE06": 0.57, "DD-PBE0": 0.54, "HISS": 0.42, "HSE06, relaxed": 0.57}, "barrier's_range_across_methods": {"eV": 0.2, "percent_of_their_mean": 36}, "zero-point_change_eV": 0.02, "rates": {"100 °C": {"prefactor_THz": 4.4, "log10_of_the_rate_per_second": {"r²SCAN": 4.3, "HSE06": 5.0, "DD-PBE0": 5.3, "HISS": 7.0, "HSE06, relaxed": 5.0}, "range_in_decades": 2.6}, "250 °C": {"prefactor_THz": 5.5, "log10_of_the_rate_per_second": {"r²SCAN": 6.8, "HSE06": 7.3, "DD-PBE0": 7.5, "HISS": 8.7, "HSE06, relaxed": 7.3}, "range_in_decades": 1.9}, "400 °C": {"prefactor_THz": 6.1, "log10_of_the_rate_per_second": {"r²SCAN": 8.2, "HSE06": 8.5, "DD-PBE0": 8.7, "HISS": 9.6, "HSE06, relaxed": 8.5}, "range_in_decades": 1.5}}}, {"hop": "the vacancy moves", "saddles_on_the_way": 1, "film's_change": {"furthest_move": "O by 1.59 Å", "move_over_0.5_Å": "2 O and 1 Zn", "bonds_broken": "1 In–O and 2 Zn–O", "bonds_made": "1 In–O and 2 Zn–O"}, "saddle": {"its_unstable_mode_moves_most": "O", "moving_O's_metals": "Ga at 1.85 Å (5 O), In at 2.08 Å (5 O)", "atoms_within_3.5_Å_of_the_moving_O_xyz": "O 0.00 0.00 0.00; Ga 1.00 1.11 -1.09; In 0.42 0.56 1.96; Zn -2.38 0.88 0.21; O 1.10 2.18 0.80; O -2.30 -0.98 -0.61; O 0.30 -0.05 -2.60; Ga -1.14 -1.14 -2.16; O -0.64 -1.35 2.41; Zn -1.67 -2.07 0.98; O 2.74 0.36 -1.24; In 2.76 -1.49 -0.15; O 1.89 -0.65 2.81", "imaginary_wavenumber_cm⁻¹": 170}, "end": {"metals_about_the_emptied_site": "In2Zn"}, "end_over_the_start_eV": {"r²SCAN": 0.73, "HSE06": 0.69, "DD-PBE0": 0.67, "HISS": 0.61, "HSE06, relaxed": 0.68}, "barrier_eV": {"r²SCAN": 0.98, "HSE06": 1.02, "DD-PBE0": 1.02, "HISS": 1.08, "HSE06, relaxed": 1.01}, "barrier's_range_across_methods": {"eV": 0.11, "percent_of_their_mean": 10}, "zero-point_change_eV": 0.0, "rates": {"100 °C": {"prefactor_THz": 9.4, "log10_of_the_rate_per_second": {"r²SCAN": -0.2, "HSE06": -0.7, "DD-PBE0": -0.8, "HISS": -1.7, "HSE06, relaxed": -0.6}, "range_in_decades": 1.4}, "250 °C": {"prefactor_THz": 9.9, "log10_of_the_rate_per_second": {"r²SCAN": 3.6, "HSE06": 3.2, "DD-PBE0": 3.1, "HISS": 2.6, "HSE06, relaxed": 3.3}, "range_in_decades": 1.0}, "400 °C": {"prefactor_THz": 10.0, "log10_of_the_rate_per_second": {"r²SCAN": 5.7, "HSE06": 5.4, "DD-PBE0": 5.3, "HISS": 4.9, "HSE06, relaxed": 5.5}, "range_in_decades": 0.8}}}, {"hop": "the vacancy moves", "saddles_on_the_way": 2, "film's_change": {"furthest_move": "O by 1.69 Å", "move_over_0.5_Å": "5 O, 1 In and 1 Zn", "bonds_broken": "4 In–O and 1 Zn–O", "bonds_made": "4 In–O, 1 Ga–O and 3 Zn–O"}, "saddle": {"its_unstable_mode_moves_most": "In", "moving_O's_metals": "Zn at 1.96 Å (4 O), In at 2.05 Å (5 O), In at 2.32 Å (5 O)", "atoms_within_3.5_Å_of_the_moving_O_xyz": "O 0.00 0.00 0.00; Zn -1.00 0.21 -1.68; In 2.05 0.06 -0.02; In -0.29 -2.30 0.13; O -0.74 -1.87 -1.91; In -1.29 1.80 1.78; O -1.71 -1.78 1.57; O -2.82 -0.27 -1.07; O -0.44 0.51 3.09; O 2.28 1.09 -1.89; O 2.70 -1.24 1.53", "imaginary_wavenumber_cm⁻¹": 73}, "end": {"metals_about_the_emptied_site": "In2GaZn"}, "end_over_the_start_eV": {"r²SCAN": 1.1, "HSE06": 1.06, "DD-PBE0": 1.03, "HISS": 0.97, "HSE06, relaxed": 1.03}, "barrier_eV": {"r²SCAN": 1.28, "HSE06": 1.31, "DD-PBE0": 1.32, "HISS": 1.36, "HSE06, relaxed": 1.27}, "barrier's_range_across_methods": {"eV": 0.09, "percent_of_their_mean": 7}, "zero-point_change_eV": 0.01, "rates": {"100 °C": {"prefactor_THz": 4.1, "log10_of_the_rate_per_second": {"r²SCAN": -4.7, "HSE06": -5.1, "DD-PBE0": -5.2, "HISS": -5.7, "HSE06, relaxed": -4.6}, "range_in_decades": 1.2}, "250 °C": {"prefactor_THz": 4.6, "log10_of_the_rate_per_second": {"r²SCAN": 0.3, "HSE06": 0.0, "DD-PBE0": 0.0, "HISS": -0.4, "HSE06, relaxed": 0.4}, "range_in_decades": 0.8}, "400 °C": {"prefactor_THz": 4.8, "log10_of_the_rate_per_second": {"r²SCAN": 3.1, "HSE06": 2.9, "DD-PBE0": 2.8, "HISS": 2.5, "HSE06, relaxed": 3.1}, "range_in_decades": 0.6}}}], "notes": ["The search also has a saddle that r²SCAN converged from a structure to which HSE06 had carried a higher one."]}, {"charge": "0", "start": {"vacant_O_site_in_the_perfect_film": {"its_metals_(and_how_many_O_each_has)": "Ga at 2.07 Å (5 O), In at 2.09 Å (5 O), In at 2.13 Å (6 O), Zn at 2.27 Å (5 O)", "Bader_charge_e": -1.3, "electron's_potential_energy_over_the_mean_at_O_eV": 0.31}, "trapped_electrons": {"of_the_highest_filled_level": "In with 4 O has 18% (and gains 0.57 e), In with 4 O has 16% (and gains 0.52 e)", "closest_of_those_metals": "In–In at 2.84 Å, against 3.45 in the perfect film"}}, "search": "13 relaxations at neighbouring places, 20 NEBs and 24 saddles", "ionising": "It can give electrons to the conduction band. In r²SCAN the lowest such way found has its top 0.55 eV over the start. That is only an upper bound, and has no rate, since the band lies well over its true edge at this k-point. That way is lower than any hop that was found at this charge, so in r²SCAN it would probably ionise first.", "hops": [{"hop": "the vacancy moves", "saddles_on_the_way": 2, "film's_change": {"furthest_move": "O by 2.34 Å", "move_over_0.5_Å": "6 O and 2 In", "bonds_broken": "3 In–O, 1 Ga–O and 2 Zn–O", "bonds_made": "2 In–O, 1 Ga–O and 2 Zn–O"}, "saddle": {"its_unstable_mode_moves_most": "In", "moving_O's_metals": "Zn at 1.97 Å (5 O), In at 2.19 Å (4 O), In at 2.20 Å (5 O), In at 2.23 Å (6 O)", "atoms_within_3.5_Å_of_the_moving_O_xyz": "O 0.00 0.00 0.00; Zn -0.55 -1.58 1.04; In -0.91 1.36 -1.46; In 0.85 1.56 1.29; In 1.83 -0.96 -0.84; O 0.23 2.70 -0.34; O 2.66 0.73 0.40; O 1.54 -2.43 0.60; O -1.28 -2.65 -0.42; O -2.06 -0.85 2.13; O 1.75 0.19 -2.57; In -2.48 -1.21 -1.53; O 0.53 0.99 3.24", "imaginary_wavenumber_cm⁻¹": 100}, "end": {"trapped_electrons": {"of_the_highest_filled_level": "In with 3 O has 26% (and gains 0.79 e), Zn with 3 O has 16% (and gains 0.31 e)", "closest_of_those_metals": "In–Zn at 2.58 Å, against 3.64 in the perfect film"}, "metals_about_the_emptied_site": "In2Zn"}, "end_over_the_start_eV": {"r²SCAN": 1.05, "HSE06": 1.11, "DD-PBE0": 1.13, "HISS": 1.22, "HSE06, relaxed": 1.1}, "barrier_eV": {"r²SCAN": 1.55, "HSE06": 1.81, "DD-PBE0": 1.87, "HISS": 2.05}, "barrier's_range_across_methods": {"eV": 0.5, "percent_of_their_mean": 27}, "zero-point_change_eV": -0.07, "rates": {"100 °C": {"prefactor_THz": 150.0, "log10_of_the_rate_per_second": {"HSE06": -10.2, "DD-PBE0": -11.1, "HISS": -13.5}, "range_in_decades": 3.3}, "250 °C": {"prefactor_THz": 110.0, "log10_of_the_rate_per_second": {"HSE06": -3.4, "DD-PBE0": -4.0, "HISS": -5.7}, "range_in_decades": 2.3}, "400 °C": {"prefactor_THz": 99.0, "log10_of_the_rate_per_second": {"HSE06": 0.5, "DD-PBE0": 0.0, "HISS": -1.4}, "range_in_decades": 1.8}}, "notes": ["At the saddle, in r²SCAN, the highest filled level lies over the conduction edge or within 0.3 eV of it, so in a larger cell the band may take its electrons.", "At the saddle, in r²SCAN, HSE06, DD-PBE0 and HISS, two electrons are unpaired, though the structure was found without spin.", "At the saddle, a run in relaxed HSE06 failed."]}], "notes": ["Its first way out only rearranged the O about it, while its electrons stayed on the same two metals. The search went on past such minima, and counted them as its own site."]}], "note_on_the_runs": "A run of rough relaxations has up to four, with the time of all and the steps of the longest.", "run_times": ["rough r²SCAN relaxations of a search, in our DFT code, 15 runs (167 atoms): 59 to 457 s each on 8 vCPUs (AMD EPYC).", "rough r²SCAN bands, with their saddles and descents, in our DFT code, 80 runs (167 atoms): 159 to 2,405 s each on 8 vCPUs (AMD EPYC).", "r²SCAN saddle search and single point, in our DFT code, 6 runs (167 atoms): 190 to 1,393 s each on 8 vCPUs (AMD EPYC, Intel Xeon).", "HSE06 saddle search and single point, in our DFT code, 3 runs (167 atoms): 28 to 47 s each on one H200.", "a rough r²SCAN saddle and its descents, in our DFT code (167 atoms): 653 s on 4 vCPUs (Intel Xeon).", "single points in HSE06, DD-PBE0, HISS, with the search for lower states, in our DFT code, 3 runs (167 atoms): 38 to 170 s each on one H100.", "HSE06 saddle search and single point, in our DFT code (167 atoms): 27 s on one H100.", "r²SCAN relaxation and single point, in our DFT code, 4 runs (167 atoms): 220 to 278 s each on 8 vCPUs (AMD EPYC, Intel Xeon).", "single points in HSE06, DD-PBE0, HISS, with the search for lower states, in our DFT code, 5 runs (167 atoms): 38 to 54 s each on one H200.", "HSE06 relaxation and single point, in our DFT code, 3 runs (167 atoms): 22 to 29 s each on one H200.", "the whole cell's rough r²SCAN force constants, by finite differences, in our DFT code, 4 runs (167 atoms): 162 to 173 s each on one H200.", "the whole cell's rough r²SCAN force constants, by finite differences, in our DFT code, 2 runs (167 atoms): 160 to 199 s each on one H100.", "rough r²SCAN bands, with their saddles and descents, in our DFT code, 5 runs (167 atoms): 27 to 56 s each on one H100.", "HSE06 relaxation and single point, in our DFT code (167 atoms): 27 s on one H100."]}